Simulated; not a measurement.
{"formula": "CrV4S8", "space_group": "P6_3/mmc", "property": "orbital make-up of the electronic states", "method": {"name": "r²SCAN, with Löwdin's projections of the states", "program": "our DFT code", "known_error": "In our tests on 61 crystals, our DFT code and VASP agreed within 0.05 eV on a centre and 1 point on a share nine times in ten, but another choice of orbitals often changes a share by 10 to 60% of itself, and typically moves a centre by 0.1 eV, or by 0.3 for an early metal's d and 0.7 for a metal's p."}, "notes": ["Our DFT code projects the states on free atoms' orbitals, made orthogonal by Löwdin's method, and our own script averages over energy, so counts and shares are approximate.", "A shell's centre is the mean energy of the middle 80% of its filled states, over all its element's atoms, and its marks are the means around their 10% and 90% points. Its count includes its share of the bonds, so a formally empty shell has one too.", "Energies are from the valence-band top, and states are counted down to −17 eV. A shell may have gaps between its marks, so its centre is a mean and needn't be a level. Weight in a distant band can pull a mark far out, and the centre too.", "The shares of the highest filled and the lowest empty state are means over any states that are degenerate with them. Those within 0.3 eV can differ, since a flatter band nearby can outweigh that state.", "The rest of the states lies in shells that aren't named, such as most elements' outer s, or in no orbital, as between the atoms. Most metals' empty p shells aren't projected on, so their neighbours' counts and shares take in part of that weight.", "The remaining notes are on the crystal's structure and ground state.", "r²SCAN can choose the wrong magnetic order, or give one to a crystal that really has none."], "caution": "The crystal's structure or ground state is in some doubt; see the notes after the results.", "values": {"filled_shells": {"Cr 3d": {"electrons_per_atom": 4.8, "centre_eV": -3.02, "lower_mark_eV": -6.4, "upper_mark_eV": -1.2}, "V 3d": {"electrons_per_atom": 3.9, "centre_eV": -2.46, "lower_mark_eV": -6.8, "upper_mark_eV": -0.4}, "S 3p": {"electrons_per_atom": 4.5, "centre_eV": -3.91, "lower_mark_eV": -6.1, "upper_mark_eV": -1.8}}, "shares_within_0.3_eV_of_the_valence_band_top_percent": {"V 3d": 75, "S 3p": 15, "Cr 3d": 5, "the rest": 5}, "shares_within_0.3_eV_of_the_conduction_band_bottom_percent": {"V 3d": 64, "Cr 3d": 15, "S 3p": 14, "the rest": 6}, "shares_of_the_highest_filled_state_percent": {"V 3d": 74, "S 3p": 19, "Cr 3d": 2, "the rest": 5}, "shares_of_the_lowest_empty_state_percent": {"V 3d": 85, "S 3p": 9, "Cr 3d": 1, "the rest": 5}}, "structure": {"cell": {"a": 6.43, "c": 11.896}, "sites": [["Cr", "2a", 0, 0, 0], ["V", "2b", 0, 0, 0.25], ["V", "6h", 0.4925, 0.985, 0.25], ["S", "4f", "1/3", "2/3", 0.1242], ["S", "12k", 0.1662, 0.3324, 0.6277]], "relaxed_in": "r²SCAN", "starting_structure": "a guess, made by putting other elements into another crystal's structure, and relaxing or resizing it with learned potentials"}, "ground_state": {"method": "r²SCAN", "program": "our DFT code", "energy_above_hull_meV_per_atom": 44, "magnetic_order": "antiferromagnetic"}, "notes_on_the_results": {"notes": ["The remaining notes are on the crystal's structure and ground state.", "In its magnetic order, a distortion shifts atoms by up to 0.03 Å, which is averaged out in the structure that is given.", "Calculated moments can open a gap as narrow as this crystal's in one that is really a metal, as r²SCAN's do in TaSe₂, though a real gap may also be wider."]}, "run_times": {"this_property": ["Our DFT code, r²SCAN single point with density of states (52 atoms, 45 k-points, 225-point k-mesh for the density of states, spin-polarised): 6.5 min on 16 vCPUs (AMD EPYC)."]}}